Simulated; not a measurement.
{"series": "Ordered monolayers: R = butyl; Si(100)-(2×1), with one H on each dimer atom; 3.38 molecules per nm²", "what_changes": "the head", "about": "These values are gathered from the members' own records, and the series may have further members that aren't given here. A pair of members is compared in the methods that have both. The methods disagree on it if two put it in opposite orders, each by more than any stated margin, and it's otherwise too close to tell if one is within that margin. Signs are counted likewise. A percentage is null where the mean size is within the margin. Agreement between methods doesn't show that they're right.", "quantities": [{"quantity": "the energy of the equation, per molecule, in eV", "methods_and_checks": ["Plane-wave PAW DFT in VASP 6.6.1, at 0 K with no vibrations. rev-vdW-DF2 relaxed the structures, and r²SCAN+rVV10, optB88-vdW and BEEF-vdW are single points on those. These calculations missed our marks against measured monolayers, as their changes of work function are off by 69 to 87%, mostly too negative, and their energies are unchecked. A second, harder search of 55 random layers found a packing over 0.1 eV lower for 3 of them, by up to 0.3 eV (16%). It moved their changes of work function, which depend strongly on the packing, by about 0.14 eV (12%) on average, and by up to 1.6 eV."], "members": [{"member": "Si–H* + R–CH=CH₂ → Si–CH₂CH₂R*", "rev-vdW-DF2": -1.71, "r²SCAN+rVV10": -1.79, "optB88-vdW": -1.84, "BEEF-vdW": -1.37}, {"member": "Si–H* + R–C≡CH → Si–CH=CHR*", "rev-vdW-DF2": -2.31, "r²SCAN+rVV10": -2.39, "optB88-vdW": -2.43, "BEEF-vdW": -2.09}], "agreement": {"margin": 0.1, "all methods": {"on_each_member's_sign": {"agree": 2, "disagree": 0}, "on_each_pair's_order": {"agree": 1, "disagree": 0}}, "r²SCAN+rVV10 against rev-vdW-DF2": {"on_each_member's_sign": {"agree": 2, "disagree": 0}, "on_each_pair's_order": {"agree": 1, "disagree": 0}, "mean_difference": -0.08, "mean_absolute_difference_as_percent_of_the_mean_size": 4.0, "mean_absolute_difference_in_changes_between_members_as_percent_of_their_mean_size": 0.0}, "optB88-vdW against rev-vdW-DF2": {"on_each_member's_sign": {"agree": 2, "disagree": 0}, "on_each_pair's_order": {"agree": 1, "disagree": 0}, "mean_difference": -0.125, "mean_absolute_difference_as_percent_of_the_mean_size": 6.2, "mean_absolute_difference_in_changes_between_members_as_percent_of_their_mean_size": 1.7}, "BEEF-vdW against rev-vdW-DF2": {"on_each_member's_sign": {"agree": 2, "disagree": 0}, "on_each_pair's_order": {"agree": 1, "disagree": 0}, "mean_difference": 0.28, "mean_absolute_difference_as_percent_of_the_mean_size": 13.9, "mean_absolute_difference_in_changes_between_members_as_percent_of_their_mean_size": 20.0}}}, {"quantity": "the change of work function, in eV", "methods_and_checks": ["Plane-wave PAW DFT in VASP 6.6.1, at 0 K with no vibrations. rev-vdW-DF2 relaxed the structures, and r²SCAN+rVV10, optB88-vdW and BEEF-vdW are single points on those. These calculations missed our marks against measured monolayers, as their changes of work function are off by 69 to 87%, mostly too negative, and their energies are unchecked. A second, harder search of 55 random layers found a packing over 0.1 eV lower for 3 of them, by up to 0.3 eV (16%). It moved their changes of work function, which depend strongly on the packing, by about 0.14 eV (12%) on average, and by up to 1.6 eV."], "members": [{"member": "Si–H* + R–CH=CH₂ → Si–CH₂CH₂R*", "rev-vdW-DF2": -0.7, "r²SCAN+rVV10": -0.7, "optB88-vdW": -0.7, "BEEF-vdW": -0.7}, {"member": "Si–H* + R–C≡CH → Si–CH=CHR*", "rev-vdW-DF2": -0.89, "r²SCAN+rVV10": -0.91, "optB88-vdW": -0.88, "BEEF-vdW": -0.89}], "agreement": {"margin": 0.3, "all methods": {"on_each_member's_sign": {"agree": 2, "disagree": 0}, "on_each_pair's_order": {"agree": 0, "disagree": 0, "too_close_to_tell": 1}}, "r²SCAN+rVV10 against rev-vdW-DF2": {"on_each_member's_sign": {"agree": 2, "disagree": 0}, "on_each_pair's_order": {"agree": 0, "disagree": 0, "too_close_to_tell": 1}, "mean_difference": -0.01, "mean_absolute_difference_as_percent_of_the_mean_size": 1.3, "mean_absolute_difference_in_changes_between_members_as_percent_of_their_mean_size": null}, "optB88-vdW against rev-vdW-DF2": {"on_each_member's_sign": {"agree": 2, "disagree": 0}, "on_each_pair's_order": {"agree": 0, "disagree": 0, "too_close_to_tell": 1}, "mean_difference": 0.005, "mean_absolute_difference_as_percent_of_the_mean_size": 0.6, "mean_absolute_difference_in_changes_between_members_as_percent_of_their_mean_size": null}, "BEEF-vdW against rev-vdW-DF2": {"on_each_member's_sign": {"agree": 2, "disagree": 0}, "on_each_pair's_order": {"agree": 0, "disagree": 0, "too_close_to_tell": 1}, "mean_difference": 0.0, "mean_absolute_difference_as_percent_of_the_mean_size": 0.0, "mean_absolute_difference_in_changes_between_members_as_percent_of_their_mean_size": null}}}]}